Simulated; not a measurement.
{"material": "R-3m LaCuO₂(01-12) on P-3m1 BaMg₂P₂(0001)", "family": "junctions of semiconductors and insulators", "design": {"substrate": "BaMg2P2", "film": "LaCuO2", "fit": 1}, "method": "One abrupt interface between two stoichiometric slabs in vacuum, at 0 K, with the film strained to the substrate. Indices are on the axes of each space group's standard setting. Each crystal was relaxed beforehand in r²SCAN+rVV10 in VASP. The learned potential PET-MAD ranked its faces and endings, and with D3 chose the arrangement, and but for magnetic metals and some other magnets set the film's thinning and inner displacements and each slab's far face, which DFT holds as they are. r²SCAN+rVV10 in our DFT code (PAW, 480 eV, dipole correction) relaxed up to 6 Å on each side of the interface, and the same atoms of each slab alone, for up to three pairs of endings. The values are those of the pair with the highest work of separation less the cost of its two cuts, which is the potential's less what the bare slabs gain in DFT. Band edges are those of the unstrained bulk crystals in HSE06, plus any spin–orbit shift from r²SCAN in VASP, lined up by the atoms' potentials in each slab's middle, and followed to the interface along any field there.", "check_against_measurements": {"summary": "The valence offsets were compared with published measurements on 103 pairs, whatever face was measured, and the conduction offsets on 40, many of them derived from measured gaps. They were 0.91 and 0.93 eV off (root mean square). Half of the valence offsets were within 0.38 eV, but 19 missed by over 1 eV, and the worst by 3.9 eV. Sorted afterwards, those with a face that is said to be made neutral by a partly filled plane, or with a warning of a field, did no better than predicting no change, and those with a gap of over 6 eV were about 1.2 eV off. The work and the dipole are unchecked. About a fifth of the library was added after this comparison: most of its magnets, ordered alloys and semimetals, every crystal of over 24 atoms, and those with Pr, Nd or a noble gas.", "properties": {"valence offset": {"bar": "missed, with a mean error in a change of 0.92 eV, against a bar of 0.35 and 1.76 for predicting no change", "least_change_taken_as_resolved": "0.95 eV"}, "conduction offset": {"bar": "missed, with a mean error in a change of 0.70 eV, against a bar of 0.35 and 1.42 for predicting no change", "least_change_taken_as_resolved": "0.95 eV"}}}, "known_limit": "Our DFT code often warns that a k-mesh, which is shifted off Γ, lacks the crystal's symmetry. For 107 bulk crystals with that warning, the HSE06 gaps were within 0.1 eV of VASP's. Its effect on the slabs is untested.", "warnings": ["Nothing tests how far the two crystals would react in time, or whether this interface could be grown. Other faces, endings or oxygen contents can give very different values."], "substrate": {"formula": "BaMg2P2", "space_group": "P-3m1", "lattice_lengths_A": [4.35, 4.35, 7.578], "face": "(0001)", "cells_in_the_ending": 1, "outer_planes_before_relaxing": "Mg, P at 0.8 Å, Ba at 2.9 Å", "on_the_relaxed_bare_face": "each element's outermost atom lies at a depth of 0.0 Å for Mg, 0.6 Å for P and 2.7 Å for Ba", "hse06_gap_eV": 1.76, "r2scan_rvv10_gap_without_spin_orbit_coupling_eV": 1.44, "spin_orbit_coupling_included": true, "bare_ionisation_energy_eV": 4.38, "bare_electron_affinity_eV": 2.63}, "film": {"formula": "LaCuO2", "space_group": "R-3m", "lattice_lengths_A": [3.832, 3.832, 16.906], "face": "(01-12)", "cells_in_the_ending": 1, "outer_planes_before_relaxing": "O, LaCu at 0.7 Å, O at 1.3 Å", "on_the_relaxed_bare_face": "each element's outermost atom lies at a depth of 0.0 Å for O, 0.7 Å for La and 0.7 Å for Cu", "note": "The lattice lengths are the unstrained crystal's, and the bare levels the strained film's.", "hse06_gap_eV": 3.82, "r2scan_rvv10_gap_without_spin_orbit_coupling_eV": 2.72, "spin_orbit_coupling_included": true, "bare_ionisation_energy_eV": 5.58, "bare_electron_affinity_eV": 1.76}, "fit": "6 cells of LaCuO₂(01-12) on 8 of BaMg₂P₂(0001), with [2-1-10] along [1-100], in 131.1 Å² and 264 atoms; the film is strained by −1.7% and −4.2% in the plane and +3.4% along its normal", "values": {"valence_offset_eV": -1.76, "conduction_offset_eV": 0.3, "work_of_separation_J_per_m2": 1.11, "shortest_distance_across_A": 1.96, "interface_dipole_eV": -0.57, "alignment": "straddling (type I), with the lower conduction edge in BaMg₂P₂ and the higher valence edge in BaMg₂P₂"}, "standard_errors": {}, "definitions": {"valence_offset_eV": "The film's valence edge less the substrate's.", "conduction_offset_eV": "The film's conduction edge less the substrate's.", "work_of_separation_J_per_m2": "The energy to part the interface into two relaxed slabs, with the film still strained.", "shortest_distance_across_A": "The shortest distance between an atom of the substrate and one of the film.", "interface_dipole_eV": "How far joining raises the film's levels against the substrate's, from where a common vacuum level puts them."}, "search": ["the learned potential PET-MAD, with D3's dispersion, relaxed 32 placings, and has a work of separation of 1.13 J/m² for this one", "BaMg₂P₂ ends, before relaxing and in one cell of its face, in Mg, P at 0.8 Å, Ba at 2.9 Å", "LaCuO₂ ends, before relaxing and in one cell of its face, in O, LaCu at 0.7 Å, O at 1.3 Å"], "other_endings": [], "bonding": "shortest distance across 1.96 Å (O–Mg, the film's atom first); contacts within 1.17 times their covalent radii and 0.7 Å of both atoms' shortest: O–Mg 4.6 per nm² at 1.96–2.08 Å, Cu–Mg 1.5 per nm² at 2.70–2.94 Å, La–P 3.8 per nm² at 3.13–3.49 Å, La–Mg 1.5 per nm² at 3.64–3.71 Å", "structure": {"cell_A": [[0.0, 7.534, 0.0], [-17.4, 0.0, 0.0], [0.0, 0.0, 53.76]], "symbols": "Mg P Ba P Mg Mg P Ba P Mg Mg P Ba P Mg Mg P Ba P Mg Mg P Ba P Mg Mg P Ba P Mg Mg P Ba P Mg Mg P Ba P Mg Mg P Ba P Mg Mg P Ba P Mg Mg P Ba P Mg Mg P Ba P Mg Mg P Ba P Mg Mg P Ba P Mg Mg P Ba P Mg Mg P Ba P Mg Mg P Ba P Mg Mg P Ba P Mg Mg P Ba P Mg Mg P Ba P Mg Mg P Ba P Mg Mg P Ba P Mg Mg P Ba P Mg Mg P Ba P Mg O La Cu O O La Cu O O La Cu O O La Cu O O La Cu O O La Cu O O La Cu O O La Cu O O La Cu O O La Cu O O La Cu O O La Cu O O La Cu O O La Cu O O La Cu O O La Cu O O La Cu O O La Cu O O La Cu O O La Cu O O La Cu O O La Cu O O La Cu O O La Cu O O La Cu O O La Cu O O La Cu O O La Cu O O La Cu O O La Cu O O La Cu O O La Cu O O La Cu O O La Cu O O La Cu O O La Cu O", "substrate_atoms": 120, "positions_from_the_learned_potential_A": [[-10.88, 1.26, 6.99], [-13.05, 2.51, 7.54], [-13.05, 0.0, 9.72], [-10.88, 1.26, 11.81], [-13.05, 2.51, 12.57], [-10.88, 1.26, 14.42], [-13.05, 2.51, 15.18], [-13.05, -0.0, 17.29], [-10.88, 1.26, 19.39], [-13.05, 2.51, 20.15], [-10.88, 1.26, 22.0], [-13.05, 2.51, 22.76], [-13.09, 7.5, 24.96], [-10.81, 1.15, 26.71], [-12.59, 2.66, 27.61], [-13.06, 5.02, 6.99], [-15.23, 6.28, 7.54], [-15.22, 3.77, 9.72], [-13.05, 5.02, 11.81], [-15.23, 6.28, 12.57], [-13.05, 5.02, 14.42], [-15.23, 6.28, 15.18], [-15.23, 3.77, 17.29], [-13.05, 5.02, 19.39], [-15.23, 6.28, 20.15], [-13.05, 5.02, 22.0], [-15.23, 6.28, 22.76], [-15.18, 3.83, 25.01], [-13.04, 5.06, 27.07], [-16.07, 6.72, 28.07], [-6.53, 1.26, 6.99], [-8.7, 2.51, 7.54], [-8.7, 0.0, 9.72], [-6.52, 1.26, 11.81], [-8.7, 2.51, 12.57], [-6.52, 1.26, 14.42], [-8.7, 2.51, 15.18], [-8.7, -0.0, 17.29], [-6.52, 1.26, 19.39], [-8.7, 2.51, 20.15], [-6.52, 1.26, 22.0], [-8.7, 2.51, 22.76], [-8.68, 7.45, 24.85], [-6.61, 1.25, 26.97], [-8.81, 2.46, 27.48], [-8.71, 5.02, 6.99], [-10.88, 6.28, 7.54], [-10.87, 3.77, 9.72], [-8.7, 5.02, 11.81], [-10.88, 6.28, 12.57], [-8.7, 5.02, 14.42], [-10.88, 6.28, 15.18], [-10.88, 3.77, 17.29], [-8.7, 5.02, 19.39], [-10.88, 6.28, 20.15], [-8.7, 5.02, 22.0], [-10.88, 6.28, 22.76], [-10.87, 3.81, 24.82], [-8.58, 5.0, 27.25], [-10.84, 6.28, 27.83], [-2.18, 1.26, 6.99], [-4.35, 2.51, 7.54], [-4.35, 0.0, 9.72], [-2.17, 1.26, 11.81], [-4.35, 2.51, 12.57], [-2.17, 1.26, 14.42], [-4.35, 2.51, 15.18], [-4.35, -0.0, 17.29], [-2.17, 1.26, 19.39], [-4.35, 2.51, 20.15], [-2.17, 1.26, 22.0], [-4.35, 2.51, 22.76], [-4.37, 0.06, 24.82], [-2.22, 1.28, 27.21], [-4.62, 2.67, 27.88], [-4.36, 5.02, 6.99], [-6.53, 6.28, 7.54], [-6.52, 3.77, 9.72], [-4.35, 5.02, 11.81], [-6.52, 6.28, 12.57], [-4.35, 5.02, 14.42], [-6.52, 6.28, 15.18], [-6.52, 3.77, 17.29], [-4.35, 5.02, 19.39], [-6.52, 6.28, 20.15], [-4.35, 5.02, 22.0], [-6.52, 6.28, 22.76], [-6.55, 3.76, 24.85], [-4.35, 4.98, 26.69], [-6.27, 6.33, 27.58], [-15.23, 1.26, 6.99], [-0.0, 2.51, 7.54], [-17.4, 0.0, 9.72], [-15.23, 1.26, 11.81], [-0.0, 2.51, 12.57], [-15.23, 1.26, 14.42], [-0.0, 2.51, 15.18], [0.0, 0.0, 17.29], [-15.23, 1.26, 19.39], [-0.0, 2.51, 20.15], [-15.23, 1.26, 22.0], [-0.0, 2.51, 22.76], [-17.38, 0.04, 24.84], [-15.06, 1.33, 27.17], [-17.25, 2.57, 27.72], [-0.01, 5.02, 6.99], [-2.18, 6.28, 7.54], [-2.17, 3.77, 9.72], [-0.0, 5.02, 11.81], [-2.17, 6.28, 12.57], [-0.0, 5.02, 14.42], [-2.17, 6.28, 15.18], [-2.17, 3.77, 17.29], [-0.0, 5.02, 19.39], [-2.17, 6.28, 20.15], [-0.0, 5.02, 22.0], [-2.17, 6.28, 22.76], [-2.18, 3.68, 24.85], [-0.17, 5.02, 26.94], [-2.35, 6.28, 27.38], [-13.47, 4.62, 46.77], [-12.29, 6.51, 46.15], [-15.08, 4.63, 46.01], [-16.73, 0.86, 45.36], [-12.52, 6.51, 43.81], [-17.02, 4.62, 43.0], [-14.13, 6.51, 43.03], [-15.73, 6.5, 42.23], [-17.26, 4.62, 40.57], [-15.97, 6.51, 39.82], [-13.07, 4.63, 39.82], [-14.68, 0.87, 39.07], [-16.1, 6.5, 37.38], [-14.81, 4.63, 36.63], [-0.31, 6.51, 36.62], [-13.52, 6.52, 35.87], [-14.95, 4.66, 34.21], [-13.58, 6.51, 33.52], [-16.55, 4.79, 33.44], [-0.89, 0.8, 32.59], [-14.03, 6.53, 31.2], [-0.86, 4.73, 30.37], [-15.74, 6.83, 30.77], [-17.21, 6.84, 29.73], [-7.67, 4.62, 46.77], [-6.49, 6.51, 46.15], [-9.28, 4.63, 46.01], [-10.93, 0.86, 45.36], [-6.72, 6.51, 43.81], [-11.22, 4.62, 43.0], [-8.33, 6.51, 43.03], [-9.93, 6.5, 42.23], [-11.46, 4.62, 40.57], [-10.17, 6.51, 39.82], [-7.27, 4.63, 39.82], [-8.88, 0.87, 39.07], [-10.3, 6.5, 37.38], [-9.01, 4.63, 36.63], [-11.91, 6.51, 36.62], [-7.72, 6.52, 35.87], [-9.19, 4.67, 34.17], [-7.76, 6.5, 33.49], [-10.78, 4.66, 33.34], [-12.39, 0.89, 32.57], [-8.15, 6.61, 31.14], [-12.89, 4.65, 30.24], [-9.86, 6.62, 30.61], [-11.42, 6.48, 29.74], [-1.87, 4.62, 46.77], [-0.69, 6.51, 46.15], [-3.48, 4.63, 46.01], [-5.13, 0.86, 45.36], [-0.92, 6.51, 43.81], [-5.42, 4.62, 43.0], [-2.53, 6.51, 43.03], [-4.13, 6.5, 42.23], [-5.66, 4.62, 40.57], [-4.37, 6.51, 39.82], [-1.47, 4.63, 39.82], [-3.08, 0.87, 39.07], [-4.5, 6.5, 37.38], [-3.21, 4.63, 36.63], [-6.11, 6.51, 36.62], [-1.92, 6.52, 35.87], [-3.46, 4.58, 34.16], [-2.27, 6.53, 33.42], [-5.02, 4.46, 33.27], [-6.59, 0.95, 32.64], [-2.51, 6.4, 30.93], [-7.21, 4.6, 30.19], [-4.14, 6.25, 30.17], [-5.84, 6.39, 29.52], [-13.47, 0.85, 46.77], [-12.29, 2.74, 46.15], [-15.08, 0.86, 46.01], [-16.73, 4.62, 45.36], [-12.52, 2.74, 43.81], [-17.02, 0.86, 43.0], [-14.13, 2.74, 43.03], [-15.73, 2.74, 42.23], [-17.26, 0.85, 40.57], [-15.97, 2.74, 39.82], [-13.07, 0.86, 39.82], [-14.68, 4.64, 39.07], [-16.1, 2.73, 37.38], [-14.81, 0.86, 36.63], [-0.31, 2.74, 36.62], [-13.52, 2.76, 35.87], [-15.04, 0.83, 34.16], [-13.72, 2.74, 33.45], [-16.61, 0.74, 33.27], [-0.77, 4.79, 32.7], [-14.08, 2.71, 31.1], [-1.47, 0.95, 30.24], [-15.73, 2.59, 30.43], [-17.37, 2.66, 29.67], [-7.67, 0.85, 46.77], [-6.49, 2.74, 46.15], [-9.28, 0.86, 46.01], [-10.93, 4.62, 45.36], [-6.72, 2.74, 43.81], [-11.22, 0.86, 43.0], [-8.33, 2.74, 43.03], [-9.93, 2.74, 42.23], [-11.46, 0.85, 40.57], [-10.17, 2.74, 39.82], [-7.27, 0.86, 39.82], [-8.88, 4.64, 39.07], [-10.3, 2.73, 37.38], [-9.01, 0.86, 36.63], [-11.91, 2.74, 36.62], [-7.72, 2.76, 35.87], [-9.19, 0.8, 34.18], [-8.02, 2.73, 33.41], [-10.77, 0.81, 33.32], [-12.41, 4.59, 32.6], [-8.38, 2.6, 30.91], [-12.81, 0.82, 30.26], [-10.03, 2.63, 30.16], [-11.74, 2.75, 29.49], [-1.87, 0.85, 46.77], [-0.69, 2.74, 46.15], [-3.48, 0.86, 46.01], [-5.13, 4.62, 45.36], [-0.92, 2.74, 43.81], [-5.42, 0.86, 43.0], [-2.53, 2.74, 43.03], [-4.13, 2.74, 42.23], [-5.66, 0.85, 40.57], [-4.37, 2.74, 39.82], [-1.47, 0.86, 39.82], [-3.08, 4.64, 39.07], [-4.5, 2.73, 37.38], [-3.21, 0.86, 36.63], [-6.11, 2.74, 36.62], [-1.92, 2.76, 35.87], [-3.38, 0.96, 34.19], [-1.93, 2.79, 33.52], [-4.98, 1.05, 33.41], [-6.67, 4.52, 32.54], [-2.33, 2.99, 31.18], [-6.76, 0.89, 30.29], [-4.04, 3.11, 30.66], [-5.55, 2.89, 29.69]], "relaxed_positions_A": [[-10.88, 1.26, 6.99], [-13.05, 2.51, 7.54], [-13.05, 0.0, 9.72], [-10.88, 1.26, 11.81], [-13.05, 2.51, 12.57], [-10.88, 1.26, 14.42], [-13.05, 2.51, 15.18], [-13.05, 0.0, 17.29], [-10.88, 1.26, 19.39], [-13.05, 2.51, 20.15], [-10.88, 1.26, 22.0], [-13.05, 2.51, 22.76], [-13.1, 7.5, 24.96], [-10.81, 1.16, 26.7], [-12.6, 2.66, 27.6], [-13.06, 5.02, 6.99], [-15.23, 6.28, 7.54], [-15.22, 3.77, 9.72], [-13.05, 5.02, 11.81], [-15.23, 6.28, 12.57], [-13.05, 5.02, 14.42], [-15.23, 6.28, 15.18], [-15.23, 3.77, 17.29], [-13.05, 5.02, 19.39], [-15.23, 6.28, 20.15], [-13.05, 5.02, 22.0], [-15.23, 6.28, 22.76], [-15.18, 3.82, 24.99], [-13.05, 5.07, 27.08], [-16.03, 6.68, 28.06], [-6.53, 1.26, 6.99], [-8.7, 2.51, 7.54], [-8.7, 0.0, 9.72], [-6.52, 1.26, 11.81], [-8.7, 2.51, 12.57], [-6.52, 1.26, 14.42], [-8.7, 2.51, 15.18], [-8.7, 0.0, 17.29], [-6.52, 1.26, 19.39], [-8.7, 2.51, 20.15], [-6.52, 1.26, 22.0], [-8.7, 2.51, 22.76], [-8.68, 7.45, 24.85], [-6.62, 1.26, 26.98], [-8.82, 2.47, 27.49], [-8.71, 5.02, 6.99], [-10.88, 6.28, 7.54], [-10.87, 3.77, 9.72], [-8.7, 5.02, 11.81], [-10.88, 6.28, 12.57], [-8.7, 5.02, 14.42], [-10.88, 6.28, 15.18], [-10.88, 3.77, 17.29], [-8.7, 5.02, 19.39], [-10.88, 6.28, 20.15], [-8.7, 5.02, 22.0], [-10.88, 6.28, 22.76], [-10.87, 3.81, 24.81], [-8.59, 5.01, 27.3], [-10.86, 6.31, 27.82], [-2.18, 1.26, 6.99], [-4.35, 2.51, 7.54], [-4.35, 0.0, 9.72], [-2.17, 1.26, 11.81], [-4.35, 2.51, 12.57], [-2.17, 1.26, 14.42], [-4.35, 2.51, 15.18], [-4.35, 0.0, 17.29], [-2.17, 1.26, 19.39], [-4.35, 2.51, 20.15], [-2.17, 1.26, 22.0], [-4.35, 2.51, 22.76], [-4.38, 0.06, 24.81], [-2.23, 1.29, 27.23], [-4.63, 2.67, 27.88], [-4.36, 5.02, 6.99], [-6.53, 6.28, 7.54], [-6.52, 3.77, 9.72], [-4.35, 5.02, 11.81], [-6.52, 6.28, 12.57], [-4.35, 5.02, 14.42], [-6.52, 6.28, 15.18], [-6.52, 3.77, 17.29], [-4.35, 5.02, 19.39], [-6.52, 6.28, 20.15], [-4.35, 5.02, 22.0], [-6.52, 6.28, 22.76], [-6.55, 3.76, 24.84], [-4.34, 4.98, 26.72], [-6.27, 6.34, 27.58], [-15.23, 1.26, 6.99], [-0.0, 2.51, 7.54], [-17.4, 0.0, 9.72], [-15.23, 1.26, 11.81], [0.0, 2.51, 12.57], [-15.23, 1.26, 14.42], [0.0, 2.51, 15.18], [0.0, 0.0, 17.29], [-15.23, 1.26, 19.39], [0.0, 2.51, 20.15], [-15.23, 1.26, 22.0], [0.0, 2.51, 22.76], [-17.37, 0.03, 24.82], [-15.04, 1.35, 27.25], [-17.24, 2.57, 27.72], [-0.01, 5.02, 6.99], [-2.18, 6.28, 7.54], [-2.17, 3.77, 9.72], [0.0, 5.02, 11.81], [-2.17, 6.28, 12.57], [0.0, 5.02, 14.42], [-2.17, 6.28, 15.18], [-2.17, 3.77, 17.29], [0.0, 5.02, 19.39], [-2.17, 6.28, 20.15], [0.0, 5.02, 22.0], [-2.17, 6.28, 22.76], [-2.18, 3.68, 24.85], [-0.17, 5.03, 26.93], [-2.34, 6.3, 27.37], [-13.36, 4.62, 46.8], [-12.19, 6.51, 46.19], [-14.97, 4.63, 46.05], [-16.63, 0.86, 45.4], [-12.42, 6.51, 43.84], [-16.92, 4.62, 43.03], [-14.03, 6.51, 43.06], [-15.63, 6.51, 42.27], [-17.16, 4.62, 40.61], [-15.87, 6.51, 39.86], [-12.97, 4.63, 39.85], [-14.58, 0.87, 39.1], [-16.0, 6.5, 37.41], [-14.7, 4.63, 36.66], [-0.21, 6.51, 36.66], [-13.42, 6.52, 35.91], [-14.94, 4.66, 34.25], [-13.56, 6.52, 33.53], [-16.53, 4.79, 33.45], [-0.85, 0.8, 32.62], [-14.06, 6.52, 31.22], [-0.93, 4.71, 30.33], [-15.76, 6.77, 30.75], [-17.23, 6.81, 29.73], [-7.56, 4.62, 46.8], [-6.39, 6.51, 46.19], [-9.17, 4.63, 46.05], [-10.83, 0.86, 45.4], [-6.62, 6.51, 43.84], [-11.12, 4.62, 43.03], [-8.23, 6.51, 43.06], [-9.83, 6.51, 42.27], [-11.36, 4.62, 40.61], [-10.07, 6.51, 39.86], [-7.17, 4.63, 39.85], [-8.78, 0.87, 39.1], [-10.2, 6.5, 37.41], [-8.9, 4.63, 36.66], [-11.81, 6.51, 36.66], [-7.62, 6.52, 35.91], [-9.18, 4.68, 34.22], [-7.74, 6.51, 33.5], [-10.77, 4.66, 33.39], [-12.37, 0.89, 32.59], [-8.18, 6.62, 31.17], [-12.88, 4.65, 30.24], [-9.87, 6.62, 30.6], [-11.44, 6.5, 29.75], [-1.76, 4.62, 46.8], [-0.59, 6.51, 46.19], [-3.37, 4.63, 46.05], [-5.03, 0.86, 45.4], [-0.82, 6.51, 43.84], [-5.32, 4.62, 43.03], [-2.43, 6.51, 43.06], [-4.03, 6.51, 42.27], [-5.56, 4.62, 40.61], [-4.27, 6.51, 39.86], [-1.37, 4.63, 39.85], [-2.98, 0.87, 39.1], [-4.4, 6.5, 37.41], [-3.1, 4.63, 36.66], [-6.01, 6.51, 36.66], [-1.82, 6.52, 35.91], [-3.43, 4.58, 34.2], [-2.23, 6.53, 33.42], [-5.0, 4.48, 33.33], [-6.56, 0.97, 32.66], [-2.54, 6.4, 30.95], [-7.23, 4.61, 30.2], [-4.17, 6.3, 30.19], [-5.85, 6.4, 29.52], [-13.36, 0.85, 46.8], [-12.19, 2.74, 46.19], [-14.97, 0.86, 46.05], [-16.63, 4.62, 45.4], [-12.42, 2.74, 43.84], [-16.92, 0.86, 43.03], [-14.03, 2.74, 43.06], [-15.63, 2.74, 42.27], [-17.16, 0.85, 40.61], [-15.87, 2.74, 39.86], [-12.97, 0.86, 39.85], [-14.58, 4.64, 39.1], [-16.0, 2.73, 37.41], [-14.7, 0.86, 36.66], [-0.21, 2.74, 36.66], [-13.42, 2.76, 35.91], [-15.01, 0.82, 34.2], [-13.7, 2.74, 33.46], [-16.59, 0.74, 33.33], [-0.74, 4.79, 32.7], [-14.11, 2.72, 31.12], [-1.46, 0.94, 30.24], [-15.74, 2.62, 30.41], [-17.38, 2.67, 29.67], [-7.56, 0.85, 46.8], [-6.39, 2.74, 46.19], [-9.17, 0.86, 46.05], [-10.83, 4.62, 45.4], [-6.62, 2.74, 43.84], [-11.12, 0.86, 43.03], [-8.23, 2.74, 43.06], [-9.83, 2.74, 42.27], [-11.36, 0.85, 40.61], [-10.07, 2.74, 39.86], [-7.17, 0.86, 39.85], [-8.78, 4.64, 39.1], [-10.2, 2.73, 37.41], [-8.9, 0.86, 36.66], [-11.81, 2.74, 36.66], [-7.62, 2.76, 35.91], [-9.18, 0.8, 34.22], [-8.01, 2.73, 33.42], [-10.75, 0.82, 33.36], [-12.37, 4.59, 32.62], [-8.41, 2.61, 30.93], [-12.84, 0.82, 30.26], [-10.05, 2.64, 30.16], [-11.75, 2.74, 29.49], [-1.76, 0.85, 46.8], [-0.59, 2.74, 46.19], [-3.37, 0.86, 46.05], [-5.03, 4.62, 45.4], [-0.82, 2.74, 43.84], [-5.32, 0.86, 43.03], [-2.43, 2.74, 43.06], [-4.03, 2.74, 42.27], [-5.56, 0.85, 40.61], [-4.27, 2.74, 39.86], [-1.37, 0.86, 39.85], [-2.98, 4.64, 39.1], [-4.4, 2.73, 37.41], [-3.1, 0.86, 36.66], [-6.01, 2.74, 36.66], [-1.82, 2.76, 35.91], [-3.37, 0.95, 34.23], [-1.92, 2.78, 33.52], [-4.96, 1.04, 33.44], [-6.64, 4.52, 32.58], [-2.38, 2.96, 31.21], [-6.8, 0.89, 30.28], [-4.06, 3.06, 30.64], [-5.58, 2.91, 29.7]], "largest_force_eV_per_A": 0.025}, "notes_on_the_results": {"warnings": ["In the slab of LaCuO₂, the elements' potentials have shifted from the bulk's by amounts that differ by 0.35 eV, and their mean places its edges."]}, "run_times": ["structure search with the learned potential PET-MAD and D3 (264 atoms): 485 s on 16 vCPUs (AMD EPYC).", "r²SCAN+rVV10 potentials and edges of a bulk crystal in our DFT code, 2 runs (4 to 5 atoms): 4 to 9 s each on 16 vCPUs (AMD EPYC, Intel Xeon).", "HSE06 band edges of a bulk crystal in our DFT code, 2 runs (4 to 5 atoms): 7 to 8 s each on 16 vCPUs (AMD EPYC).", "r²SCAN+rVV10 relaxation of a slab in our DFT code, 3 runs (120 to 264 atoms): 226 to 1,649 s each on 16 vCPUs (AMD EPYC, Intel Xeon).", "r²SCAN+rVV10 single point of a slab in our DFT code (264 atoms): 411 s on 60 vCPUs (AMD EPYC).", "r²SCAN+rVV10 single point of a slab in our DFT code, 2 runs (120 to 144 atoms): 103 to 189 s each on 16 vCPUs (AMD EPYC)."]}